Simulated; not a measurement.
{"reaction": "Ta(NH2)Br4 + NH3 → Ta(NH2)2Br3 + HBr", "what": "Protolysis in the gas: the NH2 of NH3 takes the place of Br on Ta, and that leaves with its H.", "about": "One reaction of two uncharged molecules in the gas. The first is a precursor for atomic layer or chemical vapour deposition, a fragment of one or the product of its earlier exchanges, and the other a co-reactant, etchant, by-product or radical that it may meet. Such reactions run where doses overlap, and are only analogues of those on a surface. The reaction was listed by rule, so the same pair may react faster in another way, and its molecules may never have been made. Each is taken as a monomer, though some, such as BH3 and many of Al's, dimerise. Formulas show which atoms are joined, and no multiple bonds.", "method": {"program": "PySCF 2.15.1, in Gaussian basis sets with density fitting. Elements beyond Kr have scalar-relativistic core potentials, and lighter ones no relativity.", "search": "The learned potential OrbMol-v2 searched each molecule's shapes, conformers and spins. It sought the path from random guesses with the bonds half made, and by drawing the free molecules together, and followed each saddle down on both sides. Isomers of one complex are taken to interconvert freely.", "structures": "The lowest few forms of each molecule and the lowest path's saddles were relaxed in ωB97X-D3(BJ), in def2-TZVP with def2-SVP on C and H. So were that path's intermediates, and the reactants' complex and the deepest one where the potential binds them by over 34 kJ/mol, in one whole spin. That functional also gave the harmonic vibrations (by finite differences), the dipoles, the Mayer bond orders and the Hirshfeld charges, whose free atoms are spherical, spin-restricted Hartree–Fock ones.", "energies": "Single points on those structures in def2-TZVPD, with no counterpoise correction. ωB97M-V is the main method, and each molecule has the spin that is lowest in it. Open shells are unrestricted, and so is a singlet saddle, pair's complex or molecule with a partly filled d shell, where ωB97X-D3(BJ) finds that lower. Those states were tested for stability only in that functional, from which the others start. The d⁰ molecules of Cr, Ru and Os were tested too, unless a doubt says otherwise, but are taken as open shells only where all four functionals prefer that by 8 kJ/mol or more, since exact exchange favours it. Other singlet molecules are restricted and untested. r²SCAN has no exact exchange, and usually puts barriers too low. Spin–orbit coupling is left out, but for the levels of free O, OH and halogen atoms, which are from separate first-order PBE0 runs in our DFT code.", "CCSD(T)": "On restricted Hartree–Fock orbitals with a frozen core, in def2-TZVPP, plus MP2's change on going to def2-QZVPP. It isn't extrapolated to a complete basis. Transition metals' outer s and p shells, and the d shells of Ga to Br and In to I, are correlated in these valence bases with no counterpoise correction, which overbinds their saddles and complexes (by up to 26 kJ/mol, or 39%, in a few tests in MP2).", "thermal_terms": "Ideal gases at 1 bar, of rigid rotors with unscaled harmonic vibrations, each in one conformer. The entropy of modes under about 100 cm⁻¹ is damped by Grimme's formula. All the methods share these terms.", "rates": "Transition-state theory from the free reactants over each saddle, with Eckart's tunnelling. That is in series with their meeting, as hard spheres 5 Å across, and with the products' parting, by detailed balance with such a meeting (or for a single product, with its falling apart at kT/h). They're forward rates, in the limit of high pressure, with any complex in a steady state. An error of 10 kJ/mol changes one eightfold at 300 °C. The shared entropies' error can be tenfold too, and isn't in the spread."}, "known_errors": ["Against measurements on small molecules, ωB97M-V missed three of our five marks. Its reaction enthalpies are off by 7 kJ/mol on average (8%) in 27 cases with no transition metal, which passed, and by 20 (24%) in 14 with one, which missed. Its 16 rates of abstraction are off threefold on average, which passed. Its 12 other rates are off twentyfold, and their changes between like cases by 106%, which missed. The worst are its only two of transition metals: Ti(NMe2)4 with NH3 is ten million times too slow, for no known reason, and Fe(CO)4 with H2, which changes spin, 20,000 times too fast. Its 20 activation energies are off by 7 kJ/mol (42%), which missed. In that order CCSD(T), which lacks that Ti case, is off by 6%, 16%, elevenfold, eightfold and 21%. Four more cases have no calculated rate. Nearly all the rates are of silanes and germanes, and none is of Mo, W, Ru, Rh or Ir, nor of an exchange between centres, a silylation, an addition to an oxo or a transfer of O.", "In 47 random cases with a rate, most of them small, a separate search from other random starts gave one over ten times higher in 1 (2%), by 300,000 times, and over ten times lower in 2.", "DFT refines only the potential's lowest saddle for a stage, unless that fails. "], "molecules": {"Ta(NH2)Br4": {"spin": "singlet", "reacting_bonds": ["Ta–Br 2.47 Å, order 1.08"], "charges_e": ["Ta +0.55"], "dipole_D": 2.25, "symmetry_number": 2}, "NH3": {"spin": "singlet", "reacting_bonds": ["H–N 1.01 Å, order 1.00"], "dipole_D": 1.7, "symmetry_number": 3}, "Ta(NH2)2Br3": {"spin": "singlet", "reacting_bonds": ["Ta–N 1.97 Å, order 1.25"], "charges_e": ["Ta +0.61"], "dipole_D": 2.57, "symmetry_number": 2}, "HBr": {"spin": "singlet", "reacting_bonds": ["H–Br 1.42 Å, order 0.99"], "dipole_D": 0.95, "symmetry_number": 1}}, "reaction_enthalpy_at_298_K_kJ_mol": {"ωB97M-V": 34.9, "PW6B95-D3(BJ)": 47.8, "PBE0-D3(BJ)": 46.7, "r²SCAN-D4": 44.8, "CCSD(T)": 39.0, "range": "12.9 kJ/mol, 30% of their mean size", "signs": "agree"}, "of_which_zero_point_kJ_mol": -10.5, "reaction_entropy_at_298_K_J_mol_K": 3.3, "ωB97M-V_reaction_free_energy_at_1_bar_kJ_mol": {"100 °C": 33.4, "200 °C": 32.4, "300 °C": 31.1, "400 °C": 29.6}, "paths": [{"whole_spin": "singlet", "tries": 264, "path": "The lowest found. A lower one may exist.", "stages": [{"saddle_between": "the reactants' complex and an intermediate that of the reacting bonds has only the old H–N and the new Ta–N, by descents in DFT", "imaginary_mode_cm-1": "79i", "enthalpy_over_the_free_reactants_at_298_K_kJ_mol": {"ωB97M-V": 22.9, "PW6B95-D3(BJ)": 28.7, "PBE0-D3(BJ)": 16.5, "r²SCAN-D4": 18.0, "CCSD(T)": 27.3, "range": "12.2 kJ/mol, 54% of their mean size", "signs": "agree"}, "of_which_zero_point_kJ_mol": 6.2, "entropy_at_298_K_J_mol_K": -153.1, "parting": ["Ta–Br 3.75 Å, order 0.19", "H–N 1.05 Å, order 0.85"], "forming": ["Ta–N 2.25 Å, order 0.57", "H–Br 2.15 Å, order 0.25"], "charge_on_the_first_reactants_atoms_e": -0.21, "structure_Å": "Ta 0.00 0.00 0.00; Br -0.05 2.08 1.29; Br 2.01 -1.26 -0.48; Br 0.02 1.24 -2.10; Br -0.79 -3.58 0.81; N -1.72 -0.75 -0.13; H -2.60 -0.33 -0.40; H -1.76 -1.78 0.08; N 0.27 -0.89 2.05; H -0.37 -0.51 2.74; H 0.03 -1.91 1.90; H 1.21 -0.83 2.42"}, {"saddle_between": "an intermediate that of the reacting bonds has only the old H–N and the new Ta–N and the products' complex, by descents in DFT", "imaginary_mode_cm-1": "641i", "enthalpy_over_the_free_reactants_at_298_K_kJ_mol": {"ωB97M-V": 28.4, "PW6B95-D3(BJ)": 34.4, "PBE0-D3(BJ)": 16.6, "r²SCAN-D4": 14.0, "CCSD(T)": 29.8, "range": "20.4 kJ/mol, 83% of their mean size", "signs": "agree"}, "of_which_zero_point_kJ_mol": -8.1, "entropy_at_298_K_J_mol_K": -147.0, "parting": ["Ta–Br 4.16 Å, order 0.06", "H–N 1.41 Å, order 0.31"], "forming": ["Ta–N 2.08 Å, order 0.88", "H–Br 1.62 Å, order 0.68"], "charge_on_the_first_reactants_atoms_e": -0.08, "structure_Å": "Ta 0.00 0.00 0.00; Br 1.14 0.62 2.10; Br 0.44 -0.78 -2.30; Br -0.30 -2.30 0.78; Br -1.43 3.78 -0.98; N -1.79 0.63 0.08; H -2.01 1.60 -0.19; H -2.60 0.10 0.38; N 0.83 1.78 -0.70; H 1.19 1.81 -1.64; H -0.23 2.70 -0.83; H 1.44 2.31 -0.08"}], "lowest_complexes_found": [{"what": "the reactants' complex", "enthalpy_over_the_free_reactants_at_298_K_kJ_mol": {"ωB97M-V": -100.2, "PW6B95-D3(BJ)": -93.0, "PBE0-D3(BJ)": -95.8, "r²SCAN-D4": -91.7, "range": "8.5 kJ/mol, 9% of their mean size", "signs": "agree"}, "entropy_at_298_K_J_mol_K": -135.7, "parting": ["Ta–Br 2.51 Å, order 1.03", "H–N 1.02 Å, order 0.95"], "forming": ["Ta–N 2.36 Å, order 0.43", "H–Br 2.80 Å, order 0.00"], "charge_on_the_first_reactants_atoms_e": -0.23}, {"what": "an intermediate that of the reacting bonds has only the old H–N and the new Ta–N", "enthalpy_over_the_free_reactants_at_298_K_kJ_mol": {"ωB97M-V": 16.5, "PW6B95-D3(BJ)": 21.6, "PBE0-D3(BJ)": 4.9, "r²SCAN-D4": 3.3, "range": "18.3 kJ/mol, 158% of their mean size", "signs": "agree"}, "entropy_at_298_K_J_mol_K": -135.3, "parting": ["Ta–Br 4.14 Å, order 0.08", "H–N 1.06 Å, order 0.84"], "forming": ["Ta–N 2.24 Å, order 0.57", "H–Br 2.13 Å, order 0.28"], "charge_on_the_first_reactants_atoms_e": -0.2}]}], "rates": {"°C": [100, 200, 300, 400], "log10_rate_constant_cm3_per_molecule_and_s": {"ωB97M-V": [-18.2, -17.3, -16.6, -16.1], "PW6B95-D3(BJ)": [-19.1, -17.9, -17.1, -16.6], "PBE0-D3(BJ)": [-17.0, -16.3, -15.8, -15.4], "r²SCAN-D4": [-17.0, -16.3, -15.8, -15.5], "CCSD(T)": [-18.6, -17.6, -16.9, -16.4], "range": [2.1, 1.6, 1.3, 1.2]}, "ωB97M-V_log10_chance_per_collision": [-9.0, -8.0, -7.4, -7.0], "ωB97M-V_limited_at_300_°C_by": "a saddle", "ωB97M-V_tunnelling_factor_at_the_highest_saddle": [1.0, 1.0, 1.0, 1.0]}, "run_times": ["search over shapes, conformers and spins, with the learned potential OrbMol-v2, 4 runs (2 to 10 atoms): 12 to 53 s each on 4 vCPUs (AMD EPYC).", "ωB97X-D3(BJ) relaxations and vibrations, and single points in four functionals, in PySCF, 2 runs (8 to 10 atoms): 1,174 to 2,781 s each on 8 vCPUs (AMD EPYC).", "ωB97X-D3(BJ) relaxations and vibrations, and single points in four functionals, in PySCF, 2 runs (2 to 4 atoms): 10 to 16 s each on 4 vCPUs (AMD EPYC).", "search for a reaction's path, with the learned potential OrbMol-v2, 2 runs (12 atoms): 390 to 518 s each on 16 vCPUs (AMD EPYC).", "ωB97X-D3(BJ) saddle search and vibrations, and single points in four functionals, in PySCF, 2 runs (12 atoms): 3,887 to 7,177 s each on 16 vCPUs (AMD EPYC).", "ωB97X-D3(BJ) relaxation of a complex, its vibrations, and single points in four functionals, in PySCF, 2 runs (12 atoms): 1,120 to 1,543 s each on 16 vCPUs (AMD EPYC).", "CCSD(T) in a triple-zeta basis, and MP2 in that and a quadruple-zeta one, in PySCF, 4 runs (8 to 12 atoms): 1,600 to 8,624 s each on 32 vCPUs (AMD EPYC, Intel Xeon).", "CCSD(T) in a triple-zeta basis, and MP2 in that and a quadruple-zeta one, in PySCF, 2 runs (2 to 4 atoms): 6 to 8 s each on 4 vCPUs (AMD EPYC)."]}